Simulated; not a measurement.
{"formula": "CeNiP2", "space_group": "I-4m2", "property": "orbital make-up of the electronic states", "method": {"name": "r²SCAN, with Löwdin's projections of the states", "program": "our DFT code", "known_error": "In our tests on 61 crystals, our DFT code and VASP agreed within 0.05 eV on a centre and 1 point on a share nine times in ten, but another choice of orbitals often changes a share by 10 to 60% of itself, and typically moves a centre by 0.1 eV, or by 0.3 for an early metal's d and 0.7 for a metal's p."}, "notes": ["Our DFT code projects the states on free atoms' orbitals, made orthogonal by Löwdin's method, and our own script averages over energy, so counts and shares are approximate.", "A shell's centre is the mean energy of the middle 80% of its filled states, over all its element's atoms, and its marks are the means around their 10% and 90% points. Its count includes its share of the bonds, so a formally empty shell has one too.", "Energies are from the Fermi level, and states are counted down to −12 eV, or −17 for Ce 5d and P 3p. A shell may have gaps between its marks, so its centre is a mean and needn't be a level. Weight in a distant band can pull a mark far out, and the centre too.", "Densities of states are of both spins, and are converged to about 5%, except beside narrow peaks and in dips. Those at the Fermi level are averaged over about 0.1 eV, so beside a steep edge they take in its tail.", "The rest of the states lies in shells that aren't named, such as most elements' outer s, or in no orbital, as between the atoms. Most metals' empty p shells aren't projected on, so their neighbours' counts and shares take in part of that weight.", "The d shell of Ce is wide enough to take in part of the neighbours' states, so its weight in the filled states and at the Fermi level can be too high.", "These states are calculated without spin–orbit coupling, which would split Ce 4f.", "The remaining notes are on the crystal's structure and ground state.", "r²SCAN leaves the 4f electron of trivalent Ce at the Fermi level, which can make an insulator a metal. A partly filled 4f shell has several states in r²SCAN, and a calculation can end in one that is up to 0.1 eV per atom above the lowest."], "caution": "The crystal's structure or ground state is in some doubt; see the notes after the results.", "structure": {"cell": {"a": 3.918, "c": 8.917}, "sites": [["Ce", "2a", 0, 0, 0], ["Ni", "2c", 0, 0.5, 0.25], ["P", "4e", 0, 0, 0.3736]], "relaxed_in": "r²SCAN", "starting_structure": "a guess, made by putting other elements into another crystal's structure, and relaxing or resizing it with learned potentials"}, "values": {"filled_shells": {"Ce 5d": {"electrons_per_atom": 2.5, "centre_eV": null, "lower_mark_eV": null, "upper_mark_eV": -0.7}, "Ce 4f": {"electrons_per_atom": 1.1, "centre_eV": -0.92, "lower_mark_eV": -3.2, "upper_mark_eV": -0.1}, "Ni 3d": {"electrons_per_atom": 8.8, "centre_eV": -2.46, "lower_mark_eV": -4.4, "upper_mark_eV": -1.2}, "P 3p": {"electrons_per_atom": 3.5, "centre_eV": -3.79, "lower_mark_eV": -6.5, "upper_mark_eV": -1.1}}, "states_at_the_fermi_level_per_eV_per_atom": 0.51, "mean_states_per_eV_per_atom_in_ranges_from_the_fermi_level": {"−1.5 to 0 eV": 0.67, "−0.3 to 0 eV": 0.46, "0 to 0.3 eV": 0.8, "0 to 1.5 eV": 2.32}, "shares_at_the_fermi_level_percent": {"Ce 4f": 61, "Ce 5d": 15, "P 3p": 10, "Ni 3d": 9, "the rest": 5}, "states_at_the_fermi_level_per_eV_per_atom_of_its_element": {"Ce 5d": 0.3, "Ce 4f": 1.23, "Ni 3d": 0.19, "P 3p": 0.1}}, "ground_state": {"method": "r²SCAN", "program": "our DFT code", "energy_above_hull_meV_per_atom": 0, "magnetic_order": "none"}, "notes_on_the_results": {"notes": ["Part of Ce 5d lies far down, among the s bands, which pull its lower mark down to −10.2 eV, and can pull its centre too, which comes out at −3.41 eV, so neither is given as a value.", "Within 1.5 eV of the Fermi level the density of states, per eV and atom and averaged over about 0.1 eV, is highest (7.99) at +0.60 eV. It stays above half of that from +0.43 to +0.78 eV. Within 1.5 eV of the Fermi level it is lowest (0.32) at +1.45 eV.", "The remaining notes are on the crystal's structure and ground state.", "Learned potentials relaxed some other structures of this formula and put them higher, and DFT didn't calculate them, so one may still be lower."]}, "run_times": {"this_property": ["Our DFT code, r²SCAN single point with density of states (4 atoms, 10×10×10 k-mesh, 18×18×18 k-mesh for the density of states): 80 s on 4 vCPUs (Intel Xeon)."]}}